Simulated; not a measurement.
{"series": "Whole layers of Zr", "what_changes": "the substrate", "about": "These values are gathered from the members' own records, and the series may have further members that aren't given here. A pair of members is compared in the methods that have both. The methods disagree on it if two put it in opposite orders, each by more than any stated margin, and it's otherwise too close to tell if one is within that margin. Signs are counted likewise. A percentage is null where the mean size is within the margin. Agreement between methods doesn't show that they're right.", "quantities": [{"quantity": "layer 1's energy per atom over the bulk metal, in eV", "methods_and_checks": ["Slab DFT in our DFT code, on pseudomorphic layers in the face's smallest cell, whose stacking r²SCAN+rVV10 chose and each method relaxed (VASP's values are single points). A negative first layer wets. This method missed our own mark against measurements. In r²SCAN+rVV10 the first layer's sign gave the observed growth in 29 of 35 pairs, and wrongly said 'wets' in 1 and 'does not wet' in 5, while guessing that metals alone are wetted gets 29. Most of the latter misses are cobalt's. Real growth needn't be in equilibrium, and no nitride or carbide was among those pairs. On twelve of their own faces, metals' layers, which should be zero, were within 0.04 eV of it (about 1% of their cohesive energies). The smallest cell can hold a layer that isn't stable. "], "members": [{"member": "Hf(0001)", "note": "Its own record lists doubts.", "r²SCAN+rVV10": -0.12, "PBEsol": -0.08, "rev-vdW-DF2": -0.07, "RPBE": -0.08}, {"member": "Mg(0001)", "r²SCAN+rVV10": 0.79, "PBEsol": 0.78, "rev-vdW-DF2": 0.79, "RPBE": 0.71}, {"member": "Mo(100)", "note": "Its own record lists doubts.", "r²SCAN+rVV10": -1.32, "PBEsol": -1.27, "rev-vdW-DF2": -1.22, "RPBE": -1.12}, {"member": "Nb(100)", "r²SCAN+rVV10": -0.69, "PBEsol": -0.71, "rev-vdW-DF2": -0.67, "RPBE": -0.6}, {"member": "Ta(100)", "r²SCAN+rVV10": -0.84, "PBEsol": -0.81, "rev-vdW-DF2": -0.76, "RPBE": -0.72}, {"member": "Ti(0001)", "note": "Its own record lists doubts.", "r²SCAN+rVV10": 0.17, "PBEsol": 0.06, "rev-vdW-DF2": 0.09, "RPBE": 0.13}, {"member": "TiN(111), with a full layer of O in the places of the next N", "r²SCAN+rVV10": 0.41, "PBEsol": 0.47, "rev-vdW-DF2": 0.44, "RPBE": 0.73}, {"member": "V(100)", "note": "Its own record lists doubts.", "r²SCAN+rVV10": -0.44, "PBEsol": -0.45, "rev-vdW-DF2": -0.42, "RPBE": -0.36}, {"member": "W(100)", "note": "Its own record lists doubts.", "r²SCAN+rVV10": -1.79, "PBEsol": -1.66, "rev-vdW-DF2": -1.59, "RPBE": -1.54}, {"member": "bare MgO(100)", "r²SCAN+rVV10": 1.19, "PBEsol": 1.18, "rev-vdW-DF2": 1.19}, {"member": "bare TaC(100)", "r²SCAN+rVV10": -0.43, "PBEsol": -0.38, "rev-vdW-DF2": -0.37, "RPBE": -0.23}, {"member": "bare TiC(100)", "r²SCAN+rVV10": -0.12, "PBEsol": -0.16, "rev-vdW-DF2": -0.15, "RPBE": 0.0}, {"member": "bare TiN(100)", "r²SCAN+rVV10": -0.07, "PBEsol": -0.07, "rev-vdW-DF2": -0.05, "RPBE": 0.17}, {"member": "bare TiN(111), ending in Ti", "note": "Its own record lists doubts.", "r²SCAN+rVV10": -0.17, "PBEsol": -0.19, "rev-vdW-DF2": -0.19, "RPBE": -0.11}, {"member": "bare ZrN(100)", "note": "Its own record lists doubts.", "r²SCAN+rVV10": -0.08, "PBEsol": 0.01, "rev-vdW-DF2": 0.01, "RPBE": 0.15}, {"member": "bare cubic TaN(100)", "note": "Its own record lists doubts.", "r²SCAN+rVV10": -0.73, "PBEsol": -0.56, "rev-vdW-DF2": -0.55, "RPBE": -0.4}, {"member": "monolayer MoS₂", "r²SCAN+rVV10": 0.7, "PBEsol": 0.72, "rev-vdW-DF2": 0.76}, {"member": "monolayer WS₂", "r²SCAN+rVV10": 1.0, "PBEsol": 0.97, "rev-vdW-DF2": 1.03}], "agreement": {"margin": 0.04, "all methods": {"on_each_member's_sign": {"agree": 15, "disagree": 2, "too_close_to_tell": 1}, "on_each_pair's_order": {"agree": 139, "disagree": 1, "too_close_to_tell": 13}}, "PBEsol against r²SCAN+rVV10": {"on_each_member's_sign": {"agree": 17, "disagree": 0, "too_close_to_tell": 1}, "on_each_pair's_order": {"agree": 145, "disagree": 0, "too_close_to_tell": 8}, "mean_difference": 0.0217, "mean_absolute_difference_as_percent_of_the_mean_size": 8.0, "mean_absolute_difference_in_changes_between_members_as_percent_of_their_mean_size": 8.1}, "rev-vdW-DF2 against r²SCAN+rVV10": {"on_each_member's_sign": {"agree": 17, "disagree": 0, "too_close_to_tell": 1}, "on_each_pair's_order": {"agree": 144, "disagree": 0, "too_close_to_tell": 9}, "mean_difference": 0.045, "mean_absolute_difference_as_percent_of_the_mean_size": 9.7, "mean_absolute_difference_in_changes_between_members_as_percent_of_their_mean_size": 8.5}, "RPBE against r²SCAN+rVV10": {"on_each_member's_sign": {"agree": 12, "disagree": 2, "too_close_to_tell": 1}, "on_each_pair's_order": {"agree": 94, "disagree": 0, "too_close_to_tell": 11}, "mean_difference": 0.144, "mean_absolute_difference_as_percent_of_the_mean_size": 29.4, "mean_absolute_difference_in_changes_between_members_as_percent_of_their_mean_size": 19.4}}}, {"quantity": "layer 2's energy per atom over the bulk metal, in eV", "methods_and_checks": ["Slab DFT in our DFT code, on pseudomorphic layers in the face's smallest cell, whose stacking r²SCAN+rVV10 chose and each method relaxed (VASP's values are single points). A negative first layer wets. This method missed our own mark against measurements. In r²SCAN+rVV10 the first layer's sign gave the observed growth in 29 of 35 pairs, and wrongly said 'wets' in 1 and 'does not wet' in 5, while guessing that metals alone are wetted gets 29. Most of the latter misses are cobalt's. Real growth needn't be in equilibrium, and no nitride or carbide was among those pairs. On twelve of their own faces, metals' layers, which should be zero, were within 0.04 eV of it (about 1% of their cohesive energies). The smallest cell can hold a layer that isn't stable. "], "members": [{"member": "Hf(0001)", "note": "Its own record lists doubts.", "r²SCAN+rVV10": 0.02, "PBEsol": 0.02, "rev-vdW-DF2": 0.02, "RPBE": 0.02}, {"member": "Mg(0001)", "r²SCAN+rVV10": -0.09, "PBEsol": -0.15, "rev-vdW-DF2": -0.14, "RPBE": -0.14}, {"member": "Mo(100)", "note": "Its own record lists doubts.", "r²SCAN+rVV10": 0.1, "PBEsol": 0.11, "rev-vdW-DF2": 0.09, "RPBE": 0.12}, {"member": "Nb(100)", "r²SCAN+rVV10": 0.22, "PBEsol": 0.2, "rev-vdW-DF2": 0.2, "RPBE": 0.22}, {"member": "Ta(100)", "r²SCAN+rVV10": 0.3, "PBEsol": 0.28, "rev-vdW-DF2": 0.27, "RPBE": 0.29}, {"member": "Ti(0001)", "note": "Its own record lists doubts.", "r²SCAN+rVV10": 0.19, "PBEsol": 0.13, "rev-vdW-DF2": 0.15, "RPBE": 0.15}, {"member": "TiN(111), with a full layer of O in the places of the next N", "r²SCAN+rVV10": -0.12, "PBEsol": -0.21, "rev-vdW-DF2": -0.18, "RPBE": -0.08}, {"member": "V(100)", "note": "Its own record lists doubts.", "r²SCAN+rVV10": 0.34, "PBEsol": 0.3, "rev-vdW-DF2": 0.29, "RPBE": 0.31}, {"member": "W(100)", "note": "Its own record lists doubts.", "r²SCAN+rVV10": 0.19, "PBEsol": 0.17, "rev-vdW-DF2": 0.16, "RPBE": 0.19}, {"member": "bare MgO(100)", "r²SCAN+rVV10": -0.18, "PBEsol": -0.25, "rev-vdW-DF2": -0.23}, {"member": "bare TaC(100)", "r²SCAN+rVV10": 0.01, "PBEsol": 0.01, "rev-vdW-DF2": 0.0, "RPBE": 0.01}, {"member": "bare TiC(100)", "r²SCAN+rVV10": -0.09, "PBEsol": -0.07, "rev-vdW-DF2": -0.06, "RPBE": -0.04}, {"member": "bare TiN(100)", "r²SCAN+rVV10": 0.12, "PBEsol": 0.08, "rev-vdW-DF2": 0.07, "RPBE": 0.1}, {"member": "bare TiN(111), ending in Ti", "note": "Its own record lists doubts.", "r²SCAN+rVV10": 0.19, "PBEsol": 0.1, "rev-vdW-DF2": 0.12, "RPBE": 0.19}, {"member": "bare ZrN(100)", "note": "Its own record lists doubts.", "r²SCAN+rVV10": -0.01, "PBEsol": -0.03, "rev-vdW-DF2": -0.04, "RPBE": -0.03}, {"member": "bare cubic TaN(100)", "note": "Its own record lists doubts.", "r²SCAN+rVV10": 0.25, "PBEsol": 0.21, "rev-vdW-DF2": 0.21, "RPBE": 0.25}, {"member": "monolayer MoS₂", "r²SCAN+rVV10": -0.13, "PBEsol": -0.17, "rev-vdW-DF2": -0.2}, {"member": "monolayer WS₂", "r²SCAN+rVV10": -0.16, "PBEsol": -0.2, "rev-vdW-DF2": -0.23}], "agreement": {"margin": 0.04, "all methods": {"on_each_member's_sign": {"agree": 14, "disagree": 0, "too_close_to_tell": 4}, "on_each_pair's_order": {"agree": 124, "disagree": 1, "too_close_to_tell": 28}}, "PBEsol against r²SCAN+rVV10": {"on_each_member's_sign": {"agree": 15, "disagree": 0, "too_close_to_tell": 3}, "on_each_pair's_order": {"agree": 126, "disagree": 0, "too_close_to_tell": 27}, "mean_difference": -0.0344, "mean_absolute_difference_as_percent_of_the_mean_size": 25.1, "mean_absolute_difference_in_changes_between_members_as_percent_of_their_mean_size": 18.5}, "rev-vdW-DF2 against r²SCAN+rVV10": {"on_each_member's_sign": {"agree": 15, "disagree": 0, "too_close_to_tell": 3}, "on_each_pair's_order": {"agree": 129, "disagree": 0, "too_close_to_tell": 24}, "mean_difference": -0.0361, "mean_absolute_difference_as_percent_of_the_mean_size": 26.2, "mean_absolute_difference_in_changes_between_members_as_percent_of_their_mean_size": 15.3}, "RPBE against r²SCAN+rVV10": {"on_each_member's_sign": {"agree": 11, "disagree": 0, "too_close_to_tell": 4}, "on_each_pair's_order": {"agree": 87, "disagree": 0, "too_close_to_tell": 18}, "mean_difference": -0.004, "mean_absolute_difference_as_percent_of_the_mean_size": 12.5, "mean_absolute_difference_in_changes_between_members_as_percent_of_their_mean_size": 17.4}}}, {"quantity": "the first layer buried under the substrate's top one, over lying on it, in eV per atom", "methods_and_checks": ["Slab DFT in our DFT code, on pseudomorphic layers in the face's smallest cell, whose stacking r²SCAN+rVV10 chose and each method relaxed (VASP's values are single points). A negative first layer wets. This method missed our own mark against measurements. In r²SCAN+rVV10 the first layer's sign gave the observed growth in 29 of 35 pairs, and wrongly said 'wets' in 1 and 'does not wet' in 5, while guessing that metals alone are wetted gets 29. Most of the latter misses are cobalt's. Real growth needn't be in equilibrium, and no nitride or carbide was among those pairs. On twelve of their own faces, metals' layers, which should be zero, were within 0.04 eV of it (about 1% of their cohesive energies). The smallest cell can hold a layer that isn't stable. "], "members": [{"member": "Hf(0001)", "note": "Its own record lists doubts.", "r²SCAN+rVV10": 0.14, "PBEsol": 0.11, "rev-vdW-DF2": 0.1, "RPBE": 0.1}, {"member": "Mg(0001)", "r²SCAN+rVV10": -0.46, "PBEsol": -0.46, "rev-vdW-DF2": -0.47, "RPBE": -0.41, "r²SCAN+rVV10 in VASP": -0.46}, {"member": "Mo(100)", "note": "Its own record lists doubts.", "r²SCAN+rVV10": 1.56, "PBEsol": 1.66, "rev-vdW-DF2": 1.56, "RPBE": 1.47}, {"member": "Nb(100)", "r²SCAN+rVV10": 1.19, "PBEsol": 1.15, "rev-vdW-DF2": 1.09, "RPBE": 1.06}, {"member": "Ta(100)", "r²SCAN+rVV10": 1.57, "PBEsol": 1.43, "rev-vdW-DF2": 1.36, "RPBE": 1.36}, {"member": "Ti(0001)", "note": "Its own record lists doubts.", "r²SCAN+rVV10": 0.21, "PBEsol": 0.28, "rev-vdW-DF2": 0.26, "RPBE": 0.2}, {"member": "V(100)", "note": "Its own record lists doubts.", "r²SCAN+rVV10": 0.96, "PBEsol": 1.36, "rev-vdW-DF2": 1.27, "RPBE": 1.11}, {"member": "W(100)", "note": "Its own record lists doubts.", "r²SCAN+rVV10": 2.39, "PBEsol": 2.3, "rev-vdW-DF2": 2.16, "RPBE": 2.15}], "agreement": {"margin": 0.04, "all methods": {"on_each_member's_sign": {"agree": 8, "disagree": 0}, "on_each_pair's_order": {"agree": 26, "disagree": 1, "too_close_to_tell": 1}}, "PBEsol against r²SCAN+rVV10": {"on_each_member's_sign": {"agree": 8, "disagree": 0}, "on_each_pair's_order": {"agree": 26, "disagree": 1, "too_close_to_tell": 1}, "mean_difference": 0.0337, "mean_absolute_difference_as_percent_of_the_mean_size": 10.3, "mean_absolute_difference_in_changes_between_members_as_percent_of_their_mean_size": 16.2}, "rev-vdW-DF2 against r²SCAN+rVV10": {"on_each_member's_sign": {"agree": 8, "disagree": 0}, "on_each_pair's_order": {"agree": 26, "disagree": 1, "too_close_to_tell": 1}, "mean_difference": -0.0287, "mean_absolute_difference_as_percent_of_the_mean_size": 11.2, "mean_absolute_difference_in_changes_between_members_as_percent_of_their_mean_size": 17.2}, "RPBE against r²SCAN+rVV10": {"on_each_member's_sign": {"agree": 8, "disagree": 0}, "on_each_pair's_order": {"agree": 26, "disagree": 1, "too_close_to_tell": 1}, "mean_difference": -0.065, "mean_absolute_difference_as_percent_of_the_mean_size": 10.8, "mean_absolute_difference_in_changes_between_members_as_percent_of_their_mean_size": 14.1}}}]}